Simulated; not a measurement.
{"material": "F-43m AlAs(111)A on P-42₁m BaS₃(101)", "family": "junctions of semiconductors and insulators", "design": {"substrate": "BaS3", "film": "AlAs", "fit": 1}, "method": "One abrupt interface between two stoichiometric slabs in vacuum, at 0 K, with the film strained to the substrate. Indices are on the axes of each space group's standard setting. Each crystal was relaxed beforehand in r²SCAN+rVV10 in VASP. The learned potential PET-MAD ranked its faces and endings, and with D3 chose the arrangement, and but for magnetic metals and some other magnets set the film's thinning and inner displacements and each slab's far face, which DFT holds as they are. r²SCAN+rVV10 in our DFT code (PAW, 480 eV, dipole correction) relaxed up to 6 Å on each side of the interface, and the same atoms of each slab alone, for up to three pairs of endings. The values are those of the pair with the highest work of separation less the cost of its two cuts, which is the potential's less what the bare slabs gain in DFT. Band edges are those of the unstrained bulk crystals in HSE06, plus any spin–orbit shift from r²SCAN in VASP, lined up by the atoms' potentials in each slab's middle, and followed to the interface along any field there.", "check_against_measurements": {"summary": "The valence offsets were compared with published measurements on 103 pairs, whatever face was measured, and the conduction offsets on 40, many of them derived from measured gaps. They were 0.91 and 0.93 eV off (root mean square). Half of the valence offsets were within 0.38 eV, but 19 missed by over 1 eV, and the worst by 3.9 eV. Sorted afterwards, those with a face that is said to be made neutral by a partly filled plane, or with a warning of a field, did no better than predicting no change, and those with a gap of over 6 eV were about 1.2 eV off. The work and the dipole are unchecked. About a fifth of the library was added after this comparison: most of its magnets, ordered alloys and semimetals, every crystal of over 24 atoms, and those with Pr, Nd or a noble gas.", "properties": {"valence offset": {"bar": "missed, with a mean error in a change of 0.92 eV, against a bar of 0.35 and 1.76 for predicting no change", "least_change_taken_as_resolved": "0.95 eV"}, "conduction offset": {"bar": "missed, with a mean error in a change of 0.70 eV, against a bar of 0.35 and 1.42 for predicting no change", "least_change_taken_as_resolved": "0.95 eV"}}}, "known_limit": "Our DFT code often warns that a k-mesh, which is shifted off Γ, lacks the crystal's symmetry. For 107 bulk crystals with that warning, the HSE06 gaps were within 0.1 eV of VASP's. Its effect on the slabs is untested.", "warnings": ["Nothing tests how far the two crystals would react in time, or whether this interface could be grown. Other faces, endings or oxygen contents can give very different values."], "caution": "Some of these results are doubtful; see the notes after them.", "substrate": {"formula": "BaS3", "space_group": "P-42_1m", "lattice_lengths_A": [6.869, 6.869, 4.164], "face": "(101)", "cells_in_the_ending": 1, "outer_planes_before_relaxing": "S, Ba at 0.6 Å, S₂ at 1.3 Å, S₂ at 1.6 Å", "on_the_relaxed_bare_face": "each element's outermost atom lies at a depth of 0.0 Å for S and 0.8 Å for Ba", "hse06_gap_eV": 2.45, "r2scan_rvv10_gap_without_spin_orbit_coupling_eV": 1.77, "spin_orbit_coupling_included": true, "bare_ionisation_energy_eV": 5.06, "bare_electron_affinity_eV": 2.61}, "film": {"formula": "AlAs", "space_group": "F-43m", "lattice_lengths_A": [5.667, 5.667, 5.667], "face": "(111)A", "cells_in_the_ending": 4, "outer_planes_before_relaxing": "As, Al₄ at 2.5 Å", "on_the_relaxed_bare_face": "each element's outermost atom lies at a depth of 0.0 Å for As and 1.6 Å for Al", "note": "The lattice lengths are the unstrained crystal's, and the bare levels the strained film's.", "hse06_gap_eV": 1.98, "r2scan_rvv10_gap_without_spin_orbit_coupling_eV": 1.76, "spin_orbit_coupling_included": true, "bare_ionisation_energy_eV": 5.97, "bare_electron_affinity_eV": 3.99}, "fit": "8 cells of AlAs(111)A on 2 of BaS₃(101), with [10-1] along [10-1], in 110.3 Å² and 208 atoms; the film is strained by +0.2% and −1.0% in the plane and +0.3% along its normal", "values": {"valence_offset_eV": -0.29, "conduction_offset_eV": -0.76, "work_of_separation_J_per_m2": 1.05, "shortest_distance_across_A": 2.13, "interface_dipole_eV": 0.62, "alignment": "staggered (type II), with the lower conduction edge in AlAs and the higher valence edge in BaS₃"}, "standard_errors": {}, "definitions": {"valence_offset_eV": "The film's valence edge less the substrate's.", "conduction_offset_eV": "The film's conduction edge less the substrate's.", "work_of_separation_J_per_m2": "The energy to part the interface into two relaxed slabs, with the film still strained.", "shortest_distance_across_A": "The shortest distance between an atom of the substrate and one of the film.", "interface_dipole_eV": "How far joining raises the film's levels against the substrate's, from where a common vacuum level puts them."}, "search": ["the learned potential PET-MAD, with D3's dispersion, relaxed 32 placings of 2 pairs of endings, and has a work of separation of 1.05 J/m² for this one", "BaS₃ ends, before relaxing and in one cell of its face, in S, Ba at 0.6 Å, S₂ at 1.3 Å, S₂ at 1.6 Å", "AlAs(111)A is made neutral by a partly filled outer plane, and ends, before relaxing and in 4 cells of its face, in As, Al₄ at 2.5 Å"], "other_endings": ["in the same DFT with AlAs ending in Al₃, As₄ at 0.8 Å, which ranks 0.31 J/m² behind: valence offset +1.05 eV, conduction offset +0.58 eV, dipole +0.97 eV and work of separation 0.57 J/m², with a bare ionisation energy of 4.98 eV for AlAs and Al–S nearest across (its joined cell's furthest atom, of Al, moved 0.86 Å)"], "bonding": "shortest distance across 2.13 Å (Al–S, the film's atom first); contacts within 1.17 times their covalent radii and 0.7 Å of both atoms' shortest: Al–S 3.6 per nm² at 2.13–2.29 Å, As–S 2.7 per nm² at 2.26–2.29 Å, Al–Ba 0.9 per nm² at 3.88 Å", "structure": {"cell_A": [[0.0, 8.032, 0.0], [-13.738, 0.0, 0.0], [0.0, 0.0, 57.6]], "symbols": "S Ba S S S S Ba S S Ba S S S S Ba S S Ba S S S S Ba S S Ba S S S S Ba S S Ba S S S S Ba S S Ba S S S S Ba S S Ba S S S S Ba S S Ba S S S S Ba S S Ba S S S S Ba S S Ba S S S S Ba S S Ba S S S S Ba S S Ba S S S S Ba S As As As Al Al Al Al As As As As Al Al Al Al As As As As Al Al Al Al As As As As Al Al Al Al As As As As Al Al Al Al As As As As Al Al Al Al As As As As Al Al Al Al As As As As Al Al Al Al As As As As Al Al Al Al As As As As Al Al Al Al As As As As Al Al Al Al As As As As Al Al Al Al As As As As Al Al Al Al As As As As Al Al Al Al As", "substrate_atoms": 96, "positions_from_the_learned_potential_A": [[-2.24, 2.55, 6.73], [-3.43, 7.82, 7.56], [-4.58, 4.75, 8.0], [-6.81, 7.42, 8.03], [-3.37, 3.09, 8.37], [-1.21, 5.82, 8.31], [-6.93, 2.9, 9.06], [-5.68, 7.95, 9.69], [-2.2, 0.55, 10.38], [-3.45, 5.65, 10.91], [-4.68, 2.69, 11.62], [-6.88, 5.26, 11.64], [-3.46, 1.05, 11.96], [-1.23, 3.61, 11.97], [-6.87, 0.6, 12.69], [-5.64, 5.72, 13.24], [-2.2, 6.45, 13.91], [-3.43, 3.54, 14.47], [-4.67, 0.53, 15.19], [-6.87, 3.09, 15.2], [-3.43, 6.92, 15.51], [-1.23, 1.46, 15.53], [-6.87, 6.48, 16.25], [-5.64, 3.56, 16.8], [-2.2, 4.29, 17.47], [-3.43, 1.38, 18.03], [-4.67, 6.4, 18.75], [-6.87, 0.93, 18.77], [-3.43, 4.76, 19.07], [-1.23, 7.33, 19.09], [-6.87, 4.32, 19.81], [-5.64, 1.4, 20.36], [-2.2, 2.14, 21.03], [-3.43, 7.25, 21.59], [-4.65, 4.23, 22.39], [-6.86, 6.9, 22.32], [-3.44, 2.58, 22.64], [-1.25, 5.12, 22.6], [-7.0, 2.28, 23.4], [-5.63, 7.34, 23.95], [-2.11, 7.81, 24.56], [-3.55, 4.75, 25.45], [-4.99, 2.08, 27.87], [-6.87, 4.53, 25.7], [-3.21, 0.67, 26.14], [-1.71, 3.43, 27.69], [-6.97, 8.03, 26.76], [-4.74, 6.17, 28.08], [-9.11, 2.55, 6.73], [-10.3, 7.82, 7.56], [-11.45, 4.75, 8.0], [-13.68, 7.42, 8.03], [-10.24, 3.09, 8.37], [-8.08, 5.82, 8.31], [-0.06, 2.9, 9.06], [-12.55, 7.95, 9.69], [-9.07, 0.55, 10.38], [-10.32, 5.65, 10.91], [-11.55, 2.69, 11.62], [-0.01, 5.26, 11.64], [-10.33, 1.05, 11.96], [-8.1, 3.61, 11.97], [0.0, 0.6, 12.69], [-12.51, 5.72, 13.24], [-9.07, 6.45, 13.91], [-10.3, 3.54, 14.47], [-11.53, 0.53, 15.19], [0.0, 3.09, 15.2], [-10.3, 6.92, 15.51], [-8.1, 1.46, 15.53], [0.0, 6.48, 16.25], [-12.51, 3.56, 16.8], [-9.07, 4.29, 17.47], [-10.3, 1.38, 18.03], [-11.53, 6.4, 18.75], [0.0, 0.93, 18.77], [-10.3, 4.76, 19.07], [-8.1, 7.33, 19.09], [0.0, 4.32, 19.81], [-12.51, 1.4, 20.36], [-9.07, 2.14, 21.03], [-10.3, 7.25, 21.59], [-11.53, 4.24, 22.34], [-0.02, 6.75, 22.23], [-10.33, 2.58, 22.63], [-8.1, 5.25, 22.54], [-0.03, 2.19, 23.41], [-12.47, 7.19, 23.81], [-9.22, 8.01, 24.54], [-10.05, 4.91, 25.16], [-11.71, 2.14, 25.93], [-0.49, 4.39, 26.27], [-10.41, 0.53, 26.17], [-8.07, 2.93, 26.28], [-13.54, 7.64, 26.61], [-11.45, 5.76, 28.06], [-4.17, 3.97, 50.87], [-7.52, 5.93, 50.87], [-4.17, 7.89, 50.87], [-2.09, 0.34, 49.78], [-4.79, 1.91, 49.79], [-2.09, 3.48, 49.78], [-5.28, 5.93, 49.81], [-5.27, 5.92, 47.35], [-1.83, 3.93, 47.38], [-5.3, 1.91, 47.38], [-1.83, 7.92, 47.38], [-2.98, 1.91, 46.55], [-6.4, 3.93, 46.56], [-2.99, 5.93, 46.56], [-6.4, 7.92, 46.56], [-6.4, 7.93, 44.09], [-2.97, 5.92, 44.09], [-6.4, 3.91, 44.09], [-2.97, 1.9, 44.09], [-4.11, 3.91, 43.27], [-7.54, 5.92, 43.27], [-4.11, 7.93, 43.27], [-7.54, 1.9, 43.27], [-7.55, 1.9, 40.81], [-4.11, 7.93, 40.81], [-7.55, 5.92, 40.81], [-4.11, 3.91, 40.81], [-5.25, 5.92, 39.99], [-1.82, 3.91, 39.99], [-5.25, 1.9, 39.99], [-1.82, 7.93, 39.99], [-1.82, 7.93, 37.53], [-5.26, 1.9, 37.53], [-1.82, 3.91, 37.53], [-5.26, 5.92, 37.53], [-6.39, 7.93, 36.71], [-2.96, 5.92, 36.71], [-6.39, 3.91, 36.71], [-2.96, 1.9, 36.71], [-2.97, 1.9, 34.25], [-6.4, 3.91, 34.25], [-2.97, 5.92, 34.25], [-6.4, 7.93, 34.25], [-7.55, 1.9, 33.29], [-4.11, 7.93, 33.51], [-7.51, 5.92, 33.52], [-4.09, 3.91, 33.42], [-4.01, 3.88, 30.98], [-7.35, 5.88, 31.12], [-4.2, 0.04, 31.13], [-7.65, 1.9, 30.7], [-2.05, 7.97, 30.12], [-5.26, 1.99, 29.99], [-8.71, 7.68, 30.18], [-5.04, 5.96, 30.33], [-9.19, 5.93, 28.34], [-11.04, 7.98, 50.87], [-0.65, 1.91, 50.87], [-11.04, 3.87, 50.87], [-8.96, 4.36, 49.78], [-11.66, 5.93, 49.79], [-8.96, 7.5, 49.78], [-12.15, 1.91, 49.81], [-12.14, 1.91, 47.35], [-8.7, 7.95, 47.38], [-12.16, 5.92, 47.38], [-8.7, 3.9, 47.38], [-9.84, 5.93, 46.55], [-13.27, 7.95, 46.56], [-9.86, 1.91, 46.56], [-13.27, 3.9, 46.56], [-13.27, 3.91, 44.09], [-9.84, 1.9, 44.09], [-13.27, 7.93, 44.09], [-9.84, 5.92, 44.09], [-10.97, 7.93, 43.27], [-0.67, 1.9, 43.27], [-10.97, 3.91, 43.27], [-0.67, 5.92, 43.27], [-0.68, 5.92, 40.81], [-10.98, 3.91, 40.81], [-0.68, 1.9, 40.81], [-10.98, 7.93, 40.81], [-12.12, 1.9, 39.99], [-8.68, 7.93, 39.99], [-12.12, 5.92, 39.99], [-8.68, 3.91, 39.99], [-8.69, 3.91, 37.53], [-12.13, 5.92, 37.53], [-8.69, 7.93, 37.53], [-12.13, 1.9, 37.53], [-13.26, 3.91, 36.71], [-9.83, 1.9, 36.71], [-13.26, 7.93, 36.71], [-9.83, 5.92, 36.71], [-9.84, 5.92, 34.25], [-13.27, 7.93, 34.25], [-9.84, 1.9, 34.25], [-13.27, 3.91, 34.25], [-0.68, 5.92, 33.38], [-10.97, 3.91, 33.51], [-0.69, 1.9, 33.42], [-10.97, 7.93, 33.51], [-10.97, 7.87, 31.06], [-0.74, 1.9, 30.88], [-10.94, 3.94, 31.07], [-0.73, 5.97, 30.83], [-8.69, 4.12, 30.06], [-12.12, 5.89, 30.2], [-1.77, 3.95, 29.92], [-12.11, 1.9, 30.72], [-2.76, 7.2, 27.78]], "relaxed_positions_A": [[-2.24, 2.55, 6.73], [-3.43, 7.82, 7.56], [-4.58, 4.75, 8.0], [-6.81, 7.42, 8.03], [-3.37, 3.09, 8.37], [-1.21, 5.82, 8.31], [-6.93, 2.9, 9.06], [-5.68, 7.95, 9.69], [-2.2, 0.55, 10.38], [-3.45, 5.65, 10.91], [-4.68, 2.69, 11.62], [-6.88, 5.26, 11.64], [-3.46, 1.05, 11.96], [-1.23, 3.61, 11.97], [-6.87, 0.6, 12.69], [-5.64, 5.72, 13.24], [-2.2, 6.45, 13.91], [-3.43, 3.54, 14.47], [-4.67, 0.53, 15.19], [-6.87, 3.09, 15.2], [-3.43, 6.92, 15.51], [-1.23, 1.46, 15.53], [-6.87, 6.48, 16.25], [-5.64, 3.56, 16.8], [-2.2, 4.29, 17.47], [-3.43, 1.38, 18.03], [-4.67, 6.4, 18.75], [-6.87, 0.93, 18.77], [-3.43, 4.76, 19.07], [-1.23, 7.33, 19.09], [-6.87, 4.32, 19.81], [-5.64, 1.4, 20.36], [-2.2, 2.14, 21.03], [-3.43, 7.25, 21.59], [-4.66, 4.24, 22.38], [-6.84, 6.89, 22.33], [-3.43, 2.58, 22.65], [-1.25, 5.13, 22.62], [-7.0, 2.28, 23.4], [-5.62, 7.34, 23.98], [-2.08, 7.82, 24.58], [-3.51, 4.82, 25.37], [-5.02, 2.13, 27.87], [-6.87, 4.55, 25.69], [-3.19, 0.66, 26.14], [-1.74, 3.43, 27.68], [-6.98, 8.05, 26.75], [-4.74, 6.16, 28.06], [-9.11, 2.55, 6.73], [-10.3, 7.82, 7.56], [-11.45, 4.75, 8.0], [-13.68, 7.42, 8.03], [-10.24, 3.09, 8.37], [-8.08, 5.82, 8.31], [-0.06, 2.9, 9.06], [-12.55, 7.95, 9.69], [-9.07, 0.55, 10.38], [-10.32, 5.65, 10.91], [-11.55, 2.69, 11.62], [-0.01, 5.26, 11.64], [-10.33, 1.05, 11.96], [-8.1, 3.61, 11.97], [0.0, 0.6, 12.69], [-12.51, 5.72, 13.24], [-9.07, 6.45, 13.91], [-10.3, 3.54, 14.47], [-11.53, 0.53, 15.19], [0.0, 3.09, 15.2], [-10.3, 6.92, 15.51], [-8.1, 1.46, 15.53], [0.0, 6.48, 16.25], [-12.51, 3.56, 16.8], [-9.07, 4.29, 17.47], [-10.3, 1.38, 18.03], [-11.53, 6.4, 18.75], [0.0, 0.93, 18.77], [-10.3, 4.76, 19.07], [-8.1, 7.33, 19.09], [0.0, 4.32, 19.81], [-12.51, 1.4, 20.36], [-9.07, 2.14, 21.03], [-10.3, 7.25, 21.59], [-11.53, 4.24, 22.35], [-0.02, 6.75, 22.26], [-10.32, 2.58, 22.63], [-8.1, 5.25, 22.52], [-0.01, 2.15, 23.36], [-12.46, 7.19, 23.82], [-9.22, 8.03, 24.54], [-10.05, 4.92, 25.12], [-11.7, 2.15, 25.98], [-0.48, 4.39, 26.3], [-10.39, 0.53, 26.18], [-8.06, 2.96, 26.31], [-13.52, 7.67, 26.61], [-11.46, 5.74, 28.03], [-4.16, 3.96, 50.88], [-7.51, 5.92, 50.89], [-4.16, 7.88, 50.88], [-2.08, 0.33, 49.8], [-4.78, 1.9, 49.81], [-2.08, 3.47, 49.8], [-5.27, 5.92, 49.83], [-5.26, 5.92, 47.37], [-1.82, 3.93, 47.39], [-5.29, 1.9, 47.4], [-1.82, 7.91, 47.39], [-2.97, 1.9, 46.57], [-6.39, 3.92, 46.57], [-2.98, 5.92, 46.57], [-6.39, 7.91, 46.57], [-6.39, 7.92, 44.11], [-2.96, 5.91, 44.11], [-6.39, 3.9, 44.11], [-2.96, 1.89, 44.11], [-4.1, 3.9, 43.29], [-7.53, 5.91, 43.29], [-4.1, 7.92, 43.29], [-7.53, 1.89, 43.29], [-7.54, 1.89, 40.83], [-4.1, 7.92, 40.83], [-7.54, 5.91, 40.83], [-4.1, 3.9, 40.83], [-5.24, 5.91, 40.01], [-1.81, 3.9, 40.01], [-5.24, 1.89, 40.01], [-1.81, 7.92, 40.01], [-1.81, 7.92, 37.55], [-5.25, 1.89, 37.55], [-1.81, 3.9, 37.55], [-5.25, 5.91, 37.55], [-6.39, 7.92, 36.72], [-2.95, 5.91, 36.72], [-6.39, 3.9, 36.72], [-2.95, 1.89, 36.72], [-2.96, 1.89, 34.27], [-6.39, 3.9, 34.27], [-2.96, 5.91, 34.27], [-6.39, 7.92, 34.27], [-7.54, 1.9, 33.3], [-4.1, 7.92, 33.51], [-7.5, 5.91, 33.52], [-4.08, 3.9, 33.42], [-4.02, 3.88, 30.99], [-7.35, 5.87, 31.12], [-4.21, 0.04, 31.13], [-7.65, 1.9, 30.72], [-2.04, 7.95, 30.13], [-5.27, 2.0, 29.98], [-8.72, 7.67, 30.2], [-5.05, 5.96, 30.3], [-9.2, 5.94, 28.34], [-11.03, 7.98, 50.88], [-0.64, 1.9, 50.89], [-11.03, 3.86, 50.88], [-8.95, 4.35, 49.8], [-11.65, 5.92, 49.81], [-8.95, 7.49, 49.8], [-12.14, 1.91, 49.83], [-12.13, 1.9, 47.37], [-8.69, 7.94, 47.39], [-12.16, 5.92, 47.4], [-8.69, 3.89, 47.39], [-9.83, 5.92, 46.57], [-13.26, 7.94, 46.57], [-9.85, 1.9, 46.57], [-13.26, 3.89, 46.57], [-13.26, 3.9, 44.11], [-9.83, 1.89, 44.11], [-13.26, 7.92, 44.11], [-9.83, 5.91, 44.11], [-10.96, 7.92, 43.29], [-0.66, 1.89, 43.29], [-10.96, 3.9, 43.29], [-0.66, 5.91, 43.29], [-0.67, 5.91, 40.83], [-10.97, 3.9, 40.83], [-0.67, 1.89, 40.83], [-10.97, 7.92, 40.83], [-12.11, 1.89, 40.01], [-8.67, 7.92, 40.01], [-12.11, 5.91, 40.01], [-8.67, 3.9, 40.01], [-8.68, 3.9, 37.55], [-12.12, 5.91, 37.55], [-8.68, 7.92, 37.55], [-12.12, 1.89, 37.55], [-13.25, 3.9, 36.72], [-9.82, 1.89, 36.72], [-13.25, 7.92, 36.72], [-9.82, 5.91, 36.72], [-9.83, 5.91, 34.27], [-13.26, 7.92, 34.27], [-9.83, 1.89, 34.27], [-13.26, 3.9, 34.27], [-0.67, 5.91, 33.37], [-10.96, 3.9, 33.51], [-0.68, 1.89, 33.42], [-10.97, 7.92, 33.51], [-10.99, 7.86, 31.06], [-0.74, 1.9, 30.88], [-10.94, 3.93, 31.06], [-0.72, 5.96, 30.84], [-8.69, 4.12, 30.06], [-12.12, 5.87, 30.17], [-1.79, 3.94, 29.91], [-12.11, 1.9, 30.68], [-2.73, 7.17, 27.78]], "largest_force_eV_per_A": 0.073}, "notes_on_the_results": {"warnings": ["The slab of AlAs carries a field, by which its levels are put 0.17 eV lower at the interface than in its middle. The values are less sure for that.", "Alone, the slab of AlAs has states deep in its gap, as a face that isn't fully reconstructed does. Its bare levels, the dipole and the work may therefore be far from a real surface's, and so may the line-up where the crystals hardly bond.", "The joined cell has rearranged, moving an atom of S in BaS₃ by 2.0 Å and an atom of As in AlAs by 2.2 Å, and another search could end elsewhere.", "The crystals have begun to react or mix, and the values include that. These atoms have lost at least half of their shortest bonds to their own crystal, and are bonded to the other: 2 S of BaS₃ (from S to Al) and 2 S of BaS₃ (from S to As).", "Alone, the slab of AlAs has rearranged, moving an atom of As by 2.4 Å. Its bare levels are that slab's, and the work is measured against it."]}, "run_times": ["structure search with the learned potential PET-MAD and D3 (208 atoms): 352 s on 16 vCPUs (Intel Xeon).", "r²SCAN+rVV10 potentials and edges of a bulk crystal in our DFT code, 2 runs (2 to 8 atoms): 4 to 10 s each on 16 vCPUs (AMD EPYC, Intel Xeon).", "HSE06 band edges of a bulk crystal in our DFT code, 2 runs (2 to 8 atoms): 6 to 15 s each on 16 vCPUs (AMD EPYC, Intel Xeon).", "r²SCAN+rVV10 relaxation of a slab in our DFT code, 5 runs (96 to 208 atoms): 97 to 1,408 s each on 16 vCPUs (Intel Xeon).", "r²SCAN+rVV10 single point of a slab in our DFT code, 5 runs (96 to 208 atoms): 125 to 709 s each on 16 vCPUs (Intel Xeon)."]}